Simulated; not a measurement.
{"series": "Adsorption of SiH2(NEt2)2 on H-ended Si", "what_changes": "the face", "about": "These values are gathered from the members' own records, and the series may have further members that aren't given here. A pair of members is compared in the methods that have both. The methods disagree on it if two put it in opposite orders, each by more than any stated margin, and it's otherwise too close to tell if one is within that margin. Signs are counted likewise. A percentage is null where the mean size is within the margin. Agreement between methods doesn't show that they're right.", "quantities": [{"quantity": "adsorption energy, in eV", "methods_and_checks": ["Plane-wave PAW DFT, with one adsorbate in a periodic slab's cell. A learned potential proposed the poses, r²SCAN+rVV10 relaxed the best, and the other functionals took its lowest structure, which they relaxed again on metals and left as it was elsewhere, so another form may be lower in them. Each value is for the lowest structure found in which the adsorbate stays whole, counted from the clean slab and the free adsorbate, and is negative for binding. A member that reacted in every start, or in effect in its lowest structure, is missing. Reactions weren't searched for and no barrier was calculated, so a member with no remark on a lower product may be only metastable too. Members can also differ in their cell, as each one's coverage shows, and unlike surfaces in their slab's thickness and in how fully they're ended."], "members": [{"member": "Si(100)-(2×1), with one H on each dimer atom", "note": "0.4 per nm²; no bond to the surface; its class is unchecked against measurements", "r²SCAN+rVV10": -0.57, "rev-vdW-DF2": -0.59, "RPBE-D3": -0.52, "HSE06-D3": -0.76, "ωB97M-V": -0.75}, {"member": "Si(110), with one H on each top Si atom", "note": "0.6 per nm²; no bond to the surface; its class is unchecked against measurements", "r²SCAN+rVV10": -0.56, "rev-vdW-DF2": -0.55, "RPBE-D3": -0.53, "HSE06-D3": -0.67, "ωB97M-V": -0.7}, {"member": "Si(111), with one H on each top Si atom", "note": "0.7 per nm²; no bond to the surface; its class is unchecked against measurements", "r²SCAN+rVV10": -0.52, "rev-vdW-DF2": -0.55, "RPBE-D3": -0.54, "HSE06-D3": -0.69, "ωB97M-V": -0.67}], "agreement": {"margin": 0.05, "all methods": {"on_each_member's_sign": {"agree": 3, "disagree": 0}, "on_each_pair's_order": {"agree": 0, "disagree": 0, "too_close_to_tell": 3}}, "rev-vdW-DF2 against r²SCAN+rVV10": {"on_each_member's_sign": {"agree": 3, "disagree": 0}, "on_each_pair's_order": {"agree": 0, "disagree": 0, "too_close_to_tell": 3}, "mean_difference": -0.0133, "mean_absolute_difference_as_percent_of_the_mean_size": 3.6, "mean_absolute_difference_in_changes_between_members_as_percent_of_their_mean_size": null}, "RPBE-D3 against r²SCAN+rVV10": {"on_each_member's_sign": {"agree": 3, "disagree": 0}, "on_each_pair's_order": {"agree": 0, "disagree": 0, "too_close_to_tell": 3}, "mean_difference": 0.02, "mean_absolute_difference_as_percent_of_the_mean_size": 6.1, "mean_absolute_difference_in_changes_between_members_as_percent_of_their_mean_size": null}, "HSE06-D3 against r²SCAN+rVV10": {"on_each_member's_sign": {"agree": 3, "disagree": 0}, "on_each_pair's_order": {"agree": 0, "disagree": 0, "too_close_to_tell": 3}, "mean_difference": -0.157, "mean_absolute_difference_as_percent_of_the_mean_size": 28.5, "mean_absolute_difference_in_changes_between_members_as_percent_of_their_mean_size": null}, "ωB97M-V against r²SCAN+rVV10": {"on_each_member's_sign": {"agree": 3, "disagree": 0}, "on_each_pair's_order": {"agree": 0, "disagree": 0, "too_close_to_tell": 3}, "mean_difference": -0.157, "mean_absolute_difference_as_percent_of_the_mean_size": 28.5, "mean_absolute_difference_in_changes_between_members_as_percent_of_their_mean_size": null}}}]}